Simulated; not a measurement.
{"series": "Defects between the sites in silicon, at the charge +2", "what_changes": "the guest", "about": "These values are gathered from the members' own records, and the series may have further members that aren't given here. A pair of members is compared in the methods that have both. The methods disagree on it if two put it in opposite orders, each by more than any stated margin, and it's otherwise too close to tell if one is within that margin. Signs are counted likewise. A percentage is null where the mean size is within the margin. Agreement between methods doesn't show that they're right.", "quantities": [{"quantity": "the relaxation volume with the Fermi level tied to the conduction band's edge, in Å³", "methods_and_checks": ["Plane-wave PAW DFT, from supercells' stresses, with each method on its own lattice. Against measurements, and as a share of their mean size, HSE06 missed the volumes of 12 dopants in Si, Ge, GaAs and diamond by 20% on average, the pressure shifts of 16 levels in Si, Ge, GaAs and InP by 19%, and the traceless dipoles of 6 defects in Si and diamond by 26%, with every clear sign right. Most of those levels' shifts are largely the band's own. No other host was checked, and so no oxide or nitride."], "members": [{"member": "an interstitial Al", "HSE06": 6.7, "DD-r²SCAN": 6.6, "r²SCAN": 6.5}, {"member": "an interstitial Be", "HSE06": -1.9, "DD-r²SCAN": -1.6, "r²SCAN": -1.7}, {"member": "an interstitial Ca", "HSE06": 18.3, "DD-r²SCAN": 18.9, "r²SCAN": 19.0}, {"member": "an interstitial Cd", "HSE06": 13.9, "DD-r²SCAN": 13.9, "r²SCAN": 14.0}, {"member": "an interstitial Ge", "HSE06": 10.8, "DD-r²SCAN": 10.6, "r²SCAN": 10.5}, {"member": "an interstitial Hf", "HSE06": 10.7, "DD-r²SCAN": 10.8, "r²SCAN": 10.5}, {"member": "an interstitial Mg", "HSE06": 8.1, "DD-r²SCAN": 8.4, "r²SCAN": 8.4}, {"member": "an interstitial Mn", "HSE06": 5.2, "DD-r²SCAN": 4.5, "r²SCAN": 3.3}, {"member": "an interstitial Nb", "HSE06": 6.5, "DD-r²SCAN": 7.0, "r²SCAN": 6.6}, {"member": "an interstitial Os", "HSE06": -3.4, "DD-r²SCAN": -3.1, "r²SCAN": -3.2}, {"member": "an interstitial Sc", "HSE06": 10.3, "DD-r²SCAN": 10.7, "r²SCAN": 10.6}, {"member": "an interstitial Si", "HSE06": 6.8, "DD-r²SCAN": 6.6, "r²SCAN": 6.5}, {"member": "an interstitial Ta", "HSE06": 5.7, "DD-r²SCAN": 6.0, "r²SCAN": 5.6}, {"member": "an interstitial Ti", "HSE06": 5.2, "DD-r²SCAN": 5.3, "r²SCAN": 4.8}, {"member": "an interstitial Y", "HSE06": 19.7, "DD-r²SCAN": 20.5, "r²SCAN": 20.5}, {"member": "an interstitial Zn", "HSE06": 5.4, "DD-r²SCAN": 5.0, "r²SCAN": 4.9}, {"member": "an interstitial Zr", "HSE06": 12.2, "DD-r²SCAN": 12.9, "r²SCAN": 12.6}, {"member": "an interstitial vanadium", "HSE06": 2.9, "DD-r²SCAN": 2.8, "r²SCAN": 2.0}], "agreement": {"margin": 0.7, "all methods": {"on_each_member's_sign": {"agree": 18, "disagree": 0}, "on_each_pair's_order": {"agree": 139, "disagree": 0, "too_close_to_tell": 14}}, "DD-r²SCAN against HSE06": {"on_each_member's_sign": {"agree": 18, "disagree": 0}, "on_each_pair's_order": {"agree": 139, "disagree": 0, "too_close_to_tell": 14}, "mean_difference": 0.15, "mean_absolute_difference_as_percent_of_the_mean_size": 4.0, "mean_absolute_difference_in_changes_between_members_as_percent_of_their_mean_size": 6.8}, "r²SCAN against HSE06": {"on_each_member's_sign": {"agree": 18, "disagree": 0}, "on_each_pair's_order": {"agree": 141, "disagree": 0, "too_close_to_tell": 12}, "mean_difference": -0.0944, "mean_absolute_difference_as_percent_of_the_mean_size": 5.1, "mean_absolute_difference_in_changes_between_members_as_percent_of_their_mean_size": 9.8}}}]}